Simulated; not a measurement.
{"formula": "SrI2·6H2O", "space_group": "P321", "property": "effective masses", "method": {"name": "r²SCAN+rVV10 without spin–orbit coupling or phonons, as the bare bands' conductivity masses, averaged over each edge's carriers at 300 K", "program": "The DFT code and BoltzTraP2 26.3.1", "known_error": "In our tests against HSE06 with spin–orbit coupling, r²SCAN's mean masses were 8% off for the electrons of 12 semiconductors and 13% off for the holes of nine, which were mostly too light."}, "notes": ["A carrier's mass is the harmonic mean over directions.", "The distance to the next band is the least at one k-point, among the states within 0.1 eV of the edge.", "Spin–orbit coupling on its heavy atoms can change the masses markedly.", "Values are capped at 50 mₑ. A heavier mass is only rough, and the interpolation's noise can make it far too light.", "The remaining notes are on the crystal's structure and ground state.", "The gap in r²SCAN+rVV10 is typically 20 to 30% too narrow, by our tests.", "With spin–orbit coupling a gap in r²SCAN+rVV10 is usually too narrow, so it needn't be nearer the real one than the gap without."], "structure": {"cell": {"a": 8.522, "c": 4.193}, "sites": [["Sr", "1a", 0, 0, 0], ["O", "3e", 0.2986, 0, 0], ["O", "3f", 0.7989, 0, 0.5], ["H", "6g", 0.0912, 0.4136, 0.909], ["H", "6g", 0.1035, 0.7801, 0.4775], ["I", "2d", "1/3", "2/3", 0.5472]], "relaxed_in": "r²SCAN+rVV10", "starting_structure": "a guess, made by putting other elements into another crystal's structure, and relaxing or resizing it with learned potentials"}, "values": {"electron_mass_mₑ": 0.39, "electron_masses_by_direction_mₑ": {"in the ab plane": 0.38, "along c": 0.42}, "electron_density_of_states_mass_mₑ": 0.38, "effective_density_of_conduction_states_at_300_K_per_cm3": 6e+18, "conduction_bottom_at": "Γ", "distance_to_the_next_conduction_band_eV": 1.84, "hole_mass_mₑ": 1.2, "hole_masses_by_direction_mₑ": {"in the ab plane": "over 50", "along c": 0.39}, "hole_density_of_states_mass_mₑ": 6.5, "effective_density_of_valence_states_at_300_K_per_cm3": 4.2e+20, "valence_top_at": "Γ", "distance_to_the_next_valence_band_eV": 0.0}, "ground_state": {"method": "r²SCAN+rVV10", "program": "dft", "energy_above_hull_meV_per_atom": 0, "magnetic_order": "none"}, "notes_on_the_results": {"notes": ["Holes, whose edge lies at Γ: 130 mₑ in the ab plane and 0.39 along c, with a harmonic mean of 1.16. Their density-of-states mass, with all bands and valleys, is 6.54 mₑ. At the edge's own wavevector, the next band lies 0.05 eV lower. Among the states within 0.1 eV of the edge, that vertical distance falls to zero."]}, "run_times": {"this_property": ["r²SCAN+rVV10 single point with band energies, 5 runs (21 atoms, 36 k-points): from 6 s (bands at 38 k-points) to 48 s (bands at 320 k-points) on 16 vCPUs, summing to 1.7 min.", "BoltzTraP2, band interpolation and Boltzmann transport (21 atoms, 3 bands, 350 irreducible k-points): 3 s on 4 vCPUs (AMD EPYC).", "Together these used 27 vCPU-minutes."]}}